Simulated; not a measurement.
{"formula": "Nb2MoS6", "space_group": "C2/m", "property": "plasma frequency and Fermi velocity", "method": {"name": "r²SCAN+rVV10", "program": "The DFT code and BoltzTraP2 26.3.1", "known_error": "In our tests on 28 metals, its plasma frequencies missed the measured ones by 13% in the median and were mostly too high, most of all in the magnets Fe and FeSn, at 1.7 and 2.6 times the measured."}, "notes": ["BoltzTraP2 interpolated the bands from 7192 irreducible k-points. The sums over the Fermi surface are at 300 K, without spin–orbit coupling. The plasma frequency is Drude's, unscreened. All electrons are taken to have one mean free path λ, which isn't calculated. Correlations that make electrons heavier are left out."], "values": {"plasma_frequency_eV": 1.55, "rms_fermi_velocity_1e5_m_per_s": 2.49, "resistivity_times_mean_free_path_1e-16_ohm_m2": 55.8, "lowest_plasma_frequency_eV": 0.9, "highest_plasma_frequency_eV": 2.25, "resistivity_times_mean_free_path_along_best_axis_1e-16_ohm_m2": 28.2, "resistivity_times_mean_free_path_along_worst_axis_1e-16_ohm_m2": 134}, "structure": {"cell": {"a": 15.617, "b": 3.363, "c": 7.102, "beta": 109.52}, "sites": [["Mo", "2a", 0, 0, 0], ["Nb", "4i", 0.3505, 0, 0.701], ["S", "4i", 0.1674, 0, 0.071], ["S", "4i", 0.1718, 0, 0.5687], ["S", "4i", 0.5085, 0, 0.754]], "relaxed_in": "r²SCAN+rVV10", "starting_structure": "a guess, made by putting other elements into a known structure and scaling its cell"}, "ground_state": {"method": "r²SCAN+rVV10", "program": "dft", "energy_above_hull_meV_per_atom": 95, "magnetic_order": "none"}, "notes_on_the_results": {"notes": ["The plasma frequency is 2.25 eV along b, 1.14 normal to the ab plane and 0.90 along a, with a root mean square of 1.55. On their own k-mesh, these sums have 0.29 states per eV and atom at the Fermi level.", "The resistivity times λ is 28.2 × 10⁻¹⁶ Ω m² along b, 92.1 normal to the ab plane and 134 along a, with a harmonic mean of 55.8."]}, "run_times": {"this_property": ["r²SCAN+rVV10 single point with band energies, 14 runs (9 atoms, 288 k-points): from 8 s (bands at 128 k-points) to 23 s (bands at 1,439 k-points) on 16 vCPUs (AMD EPYC), summing to 3.7 min.", "BoltzTraP2, band interpolation and Boltzmann transport, 4 runs (9 atoms, 6 bands): from 3 s (128 irreducible k-points) to 32 s (2,480 irreducible k-points) on 4 vCPUs (AMD EPYC), summing to 43 s.", "BoltzTraP2, band interpolation and Boltzmann transport (9 atoms, 6 bands, 7,192 irreducible k-points): 99 s on 32 vCPUs (AMD EPYC).", "Together these used 1.9 vCPU-hours."]}}